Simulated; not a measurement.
{"reaction": "SiF4 + Al(C2H5)3 → SiF3CH2CH3 + Al(C2H5)2F", "what": "Exchange of ligands in the gas: F on Si changes places with C2H5 on the Al of Al(C2H5)3.", "about": "One reaction of two uncharged molecules in the gas. The first is a precursor for atomic layer or chemical vapour deposition, a fragment of one or the product of its earlier exchanges, and the other a co-reactant, etchant, by-product or radical that it may meet. Such reactions run where doses overlap, and are only analogues of those on a surface. The reaction was listed by rule, so the same pair may react faster in another way, and its molecules may never have been made. Each is taken as a monomer, though some, such as BH3 and many of Al's, dimerise. Formulas show which atoms are joined, and no multiple bonds.", "method": {"program": "PySCF 2.15.1, in Gaussian basis sets with density fitting. Elements beyond Kr have scalar-relativistic core potentials, and lighter ones no relativity.", "search": "The learned potential OrbMol-v2 searched each molecule's shapes, conformers and spins. It sought the path from random guesses with the bonds half made, and by drawing the free molecules together, and followed each saddle down on both sides. Isomers of one complex are taken to interconvert freely.", "structures": "The lowest few forms of each molecule and the lowest path's saddles were relaxed in ωB97X-D3(BJ), in def2-TZVP with def2-SVP on C and H. So were that path's intermediates, and the reactants' complex and the deepest one where the potential binds them by over 34 kJ/mol, in one whole spin. That functional also gave the harmonic vibrations (by finite differences), the dipoles, the Mayer bond orders and the Hirshfeld charges, whose free atoms are spherical, spin-restricted Hartree–Fock ones.", "energies": "Single points on those structures in def2-TZVPD, with no counterpoise correction. ωB97M-V is the main method, and each molecule has the spin that is lowest in it. Open shells are unrestricted, and so is a singlet saddle, pair's complex or molecule with a partly filled d shell, where ωB97X-D3(BJ) finds that lower. Those states were tested for stability only in that functional, from which the others start. The d⁰ molecules of Cr, Ru and Os were tested too, unless a doubt says otherwise, but are taken as open shells only where all four functionals prefer that by 8 kJ/mol or more, since exact exchange favours it. Other singlet molecules are restricted and untested. r²SCAN has no exact exchange, and usually puts barriers too low. Spin–orbit coupling is left out, but for the levels of free O, OH and halogen atoms, which are from separate first-order PBE0 runs in our DFT code.", "CCSD(T)": "On restricted Hartree–Fock orbitals with a frozen core, in def2-TZVPP, plus MP2's change on going to def2-QZVPP. It isn't extrapolated to a complete basis. Transition metals' outer s and p shells, and the d shells of Ga to Br and In to I, are correlated in these valence bases with no counterpoise correction, which overbinds their saddles and complexes (by up to 26 kJ/mol, or 39%, in a few tests in MP2).", "thermal_terms": "Ideal gases at 1 bar, of rigid rotors with unscaled harmonic vibrations, each in one conformer. The entropy of modes under about 100 cm⁻¹ is damped by Grimme's formula. All the methods share these terms.", "rates": "Transition-state theory from the free reactants over each saddle, with Eckart's tunnelling. That is in series with their meeting, as hard spheres 5 Å across, and with the products' parting, by detailed balance with such a meeting (or for a single product, with its falling apart at kT/h). They're forward rates, in the limit of high pressure, with any complex in a steady state. An error of 10 kJ/mol changes one eightfold at 300 °C. The shared entropies' error can be tenfold too, and isn't in the spread."}, "known_errors": ["Against measurements on small molecules, ωB97M-V missed three of our five marks. Its reaction enthalpies are off by 7 kJ/mol on average (8%) in 27 cases with no transition metal, which passed, and by 20 (24%) in 14 with one, which missed. Its 16 rates of abstraction are off threefold on average, which passed. Its 12 other rates are off twentyfold, and their changes between like cases by 106%, which missed. The worst are its only two of transition metals: Ti(NMe2)4 with NH3 is ten million times too slow, for no known reason, and Fe(CO)4 with H2, which changes spin, 20,000 times too fast. Its 20 activation energies are off by 7 kJ/mol (42%), which missed. In that order CCSD(T), which lacks that Ti case, is off by 6%, 16%, elevenfold, eightfold and 21%. Four more cases have no calculated rate. Nearly all the rates are of silanes and germanes, and none is of Mo, W, Ru, Rh or Ir, nor of an exchange between centres, a silylation, an addition to an oxo or a transfer of O.", "In 47 random cases with a rate, most of them small, a separate search from other random starts gave one over ten times higher in 1 (2%), by 300,000 times, and over ten times lower in 2.", "DFT refines only the potential's lowest saddle for a stage, unless that fails. "], "molecules": {"SiF4": {"spin": "singlet", "reacting_bonds": ["Si–F 1.57 Å, order 1.20"], "charges_e": ["Si +0.69"], "dipole_D": 0.0, "symmetry_number": 12}, "Al(C2H5)3": {"spin": "singlet", "reacting_bonds": ["Al–C 1.96 Å, order 1.03"], "charges_e": ["Al +0.57"], "dipole_D": 0.0, "symmetry_number": 3}, "SiF3CH2CH3": {"spin": "singlet", "reacting_bonds": ["Si–C 1.83 Å, order 1.13"], "charges_e": ["Si +0.58"], "dipole_D": 2.55, "symmetry_number": 1}, "Al(C2H5)2F": {"spin": "singlet", "reacting_bonds": ["Al–F 1.67 Å, order 1.06"], "charges_e": ["Al +0.63"], "dipole_D": 1.93, "symmetry_number": 1}}, "reaction_enthalpy_at_298_K_kJ_mol": {"ωB97M-V": -76.9, "PW6B95-D3(BJ)": -77.1, "PBE0-D3(BJ)": -76.8, "r²SCAN-D4": -75.5, "CCSD(T)": -70.8, "range": "6.3 kJ/mol, 8% of their mean size", "signs": "agree"}, "of_which_zero_point_kJ_mol": 3.3, "reaction_entropy_at_298_K_J_mol_K": 27.5, "ωB97M-V_reaction_free_energy_at_1_bar_kJ_mol": {"100 °C": -87.3, "200 °C": -90.3, "300 °C": -93.3, "400 °C": -96.3}, "paths": [{"whole_spin": "singlet", "tries": 208, "path": "The lowest found. A lower one may exist.", "stages": [{"imaginary_mode_cm-1": "116i", "enthalpy_over_the_free_reactants_at_298_K_kJ_mol": {"ωB97M-V": 23.8, "PW6B95-D3(BJ)": 19.2, "PBE0-D3(BJ)": 25.8, "r²SCAN-D4": 19.9, "range": "6.6 kJ/mol, 30% of their mean size", "signs": "agree"}, "of_which_zero_point_kJ_mol": 9.7, "entropy_at_298_K_J_mol_K": -189.4, "parting": ["Si–F 1.66 Å, order 0.85", "Al–C 2.04 Å, order 0.73"], "forming": ["Si–C 2.42 Å, order 0.41", "Al–F 1.96 Å, order 0.35"], "charge_on_the_first_reactants_atoms_e": -0.04, "structure_Å": "F 0.00 0.00 0.00; Si 1.20 1.01 0.16; F 1.02 2.58 0.03; F 2.46 0.48 1.10; F 1.96 0.74 -1.21; Al 1.90 0.97 2.91; C 0.01 1.34 2.25; H -0.60 1.77 1.44; H -0.49 0.39 2.49; C -0.17 2.33 3.44; H 0.34 2.00 4.37; H -1.23 2.44 3.70; H 0.23 3.33 3.19; C 3.12 2.45 3.27; H 2.89 2.87 4.27; H 4.13 2.00 3.39; C 3.19 3.58 2.23; H 3.50 3.21 1.24; H 2.21 4.07 2.09; H 3.91 4.37 2.52; C 1.87 -0.71 3.90; H 2.85 -0.88 4.37; H 1.16 -0.62 4.74; C 1.48 -1.93 3.03; H 1.42 -2.86 3.62; H 2.22 -2.10 2.23; H 0.50 -1.79 2.55"}], "lowest_complexes_found": [{"what": "the products' complex", "enthalpy_over_the_free_reactants_at_298_K_kJ_mol": {"ωB97M-V": -124.5, "PW6B95-D3(BJ)": -123.5, "PBE0-D3(BJ)": -119.9, "r²SCAN-D4": -124.1, "range": "4.6 kJ/mol, 4% of their mean size", "signs": "agree"}, "entropy_at_298_K_J_mol_K": -142.1, "parting": ["Si–F 2.93 Å, order 0.05", "Al–C 3.92 Å, order 0.00"], "forming": ["Si–C 1.83 Å, order 1.16", "Al–F 1.69 Å, order 0.93"], "other_bonds_between_the_two": ["F–Al 2.07 Å, order 0.26"], "charge_on_the_first_reactants_atoms_e": -0.15}]}], "rates": {"°C": [100, 200, 300, 400], "log10_rate_constant_cm3_per_molecule_and_s": {"ωB97M-V": [-19.6, -18.7, -18.0, -17.6], "PW6B95-D3(BJ)": [-19.0, -18.2, -17.6, -17.2], "PBE0-D3(BJ)": [-19.9, -18.9, -18.2, -17.7], "r²SCAN-D4": [-19.1, -18.3, -17.7, -17.3], "range": [0.9, 0.7, 0.6, 0.5]}, "ωB97M-V_log10_chance_per_collision": [-10.1, -9.2, -8.6, -8.2], "ωB97M-V_limited_at_300_°C_by": "a saddle", "ωB97M-V_tunnelling_factor_at_the_highest_saddle": [1.0, 1.0, 1.0, 1.0]}, "run_times": ["search over shapes, conformers and spins, with the learned potential OrbMol-v2, 4 runs (5 to 22 atoms): 18 to 98 s each on 4 vCPUs (AMD EPYC, Intel Xeon).", "ωB97X-D3(BJ) relaxations and vibrations, and single points in four functionals, in PySCF, 4 runs (5 to 22 atoms): 58 to 856 s each on 8 vCPUs (AMD EPYC, Intel Xeon).", "search for a reaction's path, with the learned potential OrbMol-v2, 2 runs (27 atoms): 936 to 1,708 s each on 16 vCPUs (AMD EPYC, Intel Xeon).", "ωB97X-D3(BJ) saddle search and vibrations, and single points in four functionals, in PySCF (27 atoms): 2,631 s on 16 vCPUs (AMD EPYC).", "ωB97X-D3(BJ) relaxation of a complex, its vibrations, and single points in four functionals, in PySCF (27 atoms): 3,957 s on 16 vCPUs (AMD EPYC).", "CCSD(T) in a triple-zeta basis, and MP2 in that and a quadruple-zeta one, in PySCF (5 atoms): 86 s on 8 vCPUs (AMD EPYC).", "CCSD(T) in a triple-zeta basis, and MP2 in that and a quadruple-zeta one, in PySCF (22 atoms): 1,993 s on 32 vCPUs (AMD EPYC).", "CCSD(T) in a triple-zeta basis, and MP2 in that and a quadruple-zeta one, in PySCF, 2 runs (11 to 16 atoms): 408 to 998 s each on 16 vCPUs (AMD EPYC, Intel Xeon)."]}